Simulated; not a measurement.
{"formula": "LaTiRh", "space_group": "P4/nmm", "property": "orbital make-up of the electronic states", "method": {"name": "r²SCAN, with Löwdin's projections of the states", "program": "our DFT code", "known_error": "In our tests on 61 crystals, our DFT code and VASP agreed within 0.05 eV on a centre and 1 point on a share nine times in ten, but another choice of orbitals often changes a share by 10 to 60% of itself, and typically moves a centre by 0.1 eV, or by 0.3 for an early metal's d and 0.7 for a metal's p."}, "notes": ["Our DFT code projects the states on free atoms' orbitals, made orthogonal by Löwdin's method, and our own script averages over energy, so counts and shares are approximate.", "A shell's centre is the mean energy of the middle 80% of its filled states, over all its element's atoms, and its marks are the means around their 10% and 90% points. Its count includes its share of the bonds, so a formally empty shell has one too.", "Energies are from the Fermi level, and states are counted down to −12 eV, or −17 for La 5d and Ti 3d. A shell may have gaps between its marks, so its centre is a mean and needn't be a level. Weight in a distant band can pull a mark far out, and the centre too.", "Densities of states are of both spins, and are converged to about 5%, except beside narrow peaks and in dips. Those at the Fermi level are averaged over about 0.1 eV, so beside a steep edge they take in its tail.", "The rest of the states lies in shells that aren't named, such as most elements' outer s, or in no orbital, as between the atoms. Most metals' empty p shells aren't projected on, so their neighbours' counts and shares take in part of that weight.", "The d shell of La is wide enough to take in part of the neighbours' states, so its weight in the filled states and at the Fermi level can be too high.", "The f shell of La is empty in the free atom, so its count is mixed in from other states, and its weight in the filled states and at the Fermi level depends much on the projection."], "structure": {"origin_choice": 2, "cell": {"a": 4.49, "c": 6.59}, "sites": [["La", "2c", 0.25, 0.25, 0.3729], ["Ti", "2a", 0.75, 0.25, 0], ["Rh", "2c", 0.25, 0.25, 0.8162]], "relaxed_in": "r²SCAN", "starting_structure": "a guess, made by putting other elements into a known structure and scaling its cell"}, "values": {"filled_shells": {"La 5d": {"electrons_per_atom": 2.4, "centre_eV": -1.66, "lower_mark_eV": -3.6, "upper_mark_eV": -0.2}, "La 4f": {"electrons_per_atom": 0.1, "centre_eV": -1.71, "lower_mark_eV": -3.4, "upper_mark_eV": -0.1}, "Ti 3d": {"electrons_per_atom": 2.8, "centre_eV": -1.89, "lower_mark_eV": -3.6, "upper_mark_eV": -0.2}, "Rh 4d": {"electrons_per_atom": 8.3, "centre_eV": -3.01, "lower_mark_eV": -3.7, "upper_mark_eV": -2.1}}, "states_at_the_fermi_level_per_eV_per_atom": 1.1, "mean_states_per_eV_per_atom_in_ranges_from_the_fermi_level": {"−1.5 to 0 eV": 0.84, "−0.3 to 0 eV": 1.08, "0 to 0.3 eV": 1.01, "0 to 1.5 eV": 1.25}, "shares_at_the_fermi_level_percent": {"Ti 3d": 38, "La 5d": 34, "Rh 4d": 7, "La 4f": 3, "the rest": 18}, "states_at_the_fermi_level_per_eV_per_atom_of_its_element": {"La 5d": 1.12, "La 4f": 0.11, "Ti 3d": 1.24, "Rh 4d": 0.23}}, "ground_state": {"method": "r²SCAN", "program": "our DFT code", "energy_above_hull_meV_per_atom": 57, "magnetic_order": "none"}, "notes_on_the_results": {"notes": ["Within 1.5 eV of the Fermi level the density of states, per eV and atom and averaged over about 0.1 eV, is highest (2.27) at +1.35 eV. Within 1.5 eV of the Fermi level it is lowest (0.35) at the lower end of that range."]}, "run_times": {"this_property": ["Our DFT code, r²SCAN single point with density of states (6 atoms, 384 k-points, 2,250-point k-mesh for the density of states): 46 s on 4 vCPUs (AMD EPYC)."]}}